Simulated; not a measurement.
{"property": "local vibrational modes of a defect", "host": "wurtzite AlN", "formula": "AlN", "defect": "C on a site of N paired with Si on a site of Al", "symbol": "C_N–Si_Al", "charge": "0", "space_group_of_the_host": "P6_3mc", "series": ["Local modes of C on a site of N paired with another defect, in wurtzite AlN", "Local modes of C_N–Si_Al in wurtzite AlN, by charge", "Local modes of C_N–Si_Al(0) across hosts"], "method": "Every value is calculated by DFT, and not measured, in the plane-wave PAW program VASP 6.6.1, and is in the meta-GGA r²SCAN unless it's under another method's name. The cell has 72 sites, on the lattice of r²SCAN in our DFT code, with one mean-value k-point, a cutoff of 500 eV and the PAW files Al, C_GW_new, N_GW_new and Si. Each run began with a rough one in PBEsol. The form and spin that it starts from were the lowest at this charge in HSE06, in a search of many sites, shapes and spins in our DFT code, on an earlier build, in which this charge is stable for some Fermi levels. That leaves out states whose carrier spreads into the host's bands. Such a search misses a lower form in about 4% of cases. r²SCAN relaxed that start, and moved each light atom (C#2 and Si#1) by ±0.02 Å along three axes. The other force constants began as the perfect supercell's in r²SCAN, with guessed springs for new bonds. Those that a local mode needs were then calculated, by further moves along it, until at least 95% of it lay along calculated moves. That analysis is by our own code. To compare methods, the screened hybrid HSE06 and the GGAs PBEsol and RPBE were each set to relax the defect in that cell, and to move it there along the highest of those modes, up to three (only the highest of a degenerate set), allowing for a small change in their shape. All keep that one lattice. Each method's own would change its values. There is no dispersion term, spin–orbit coupling, temperature or zero-point expansion of the lattice.", "lab_check": "For modes of heavier atoms, r²SCAN passed a check against 45 measured lines in semiconductors, with none in an oxide. It found no mode for one. Its harmonic values of the rest were 2.0% off on average and 9% at worst, and its changes between defects in one host were 8% off, with the right sign in 269 of the 270 that were over 3%. HSE06 was about 2% off, and PBEsol and RPBE 3 to 4% too low. Over both H and heavier atoms, 45 isotope shifts were 4.6% off. Most of the measured lines were read in abstracts, reviews and tables, and no mode in a gap of the host's bands was among them.", "known_error": "In 95 defects in oxides, nitrides and other crystals with wide gaps, a cell of about twice this size changed local modes by 0.5% on average and 2.6% at most, but for one that relaxed otherwise. A 2×2×2 k-mesh changed those of about 120 defects by 0.2% on average and 3% at most. Harder PAW files at 950 eV changed 115 defects' modes by 0.5% on average and 7% at most. Moving every atom changed three defects' by at most 0.2%. A mode near a band's edge can count as local in one cell and not in another, and one can be missed if it's weakly localised, above all in a gap, or if it lies mostly on a displaced neighbour. Under 1,000 cm⁻¹ HSE06's values, which come from its forces, are now and then rough. ", "definitions": "A local mode here lies outside the perfect crystal's phonon bands (over 1% above their top, or in a gap and 2.5% clear of them), and has at least 30% of its kinetic energy on the light atoms and their neighbours. The defect's other atoms may have modes of their own, which are given apart, and only where they were calculated and lie over 2% above the bands. The point group is that of the atoms within about 3 Å of the defect, to 0.05 Å. Modes that it makes degenerate are given as one, at their mean, since the cell's shape and its k-points can split them, and can lower the point group too. Wavenumbers are harmonic unless they're called anharmonic, and are for each element's commonest isotope. Whether a mode shows in infrared absorption or Raman scattering isn't calculated. A light atom's force constants and own wavenumbers are with every other atom held, along its three principal axes, and aren't lines of a spectrum. Its quartiles are those of the wavenumbers among which its kinetic energy along that axis is shared once all atoms move. Inside the host's bands these are rough, since they rest mostly on the perfect crystal's force constants, and are no sharp lines. A small v is a vacancy.", "structure_in_r²SCAN": {"shape": "One Si lies on a 4-fold site of Al, with 1 C at 1.78 Å and 3 N at 1.81 Å. One C lies on a 4-fold site of N, with 1 Si at 1.78 Å and 3 Al at 1.93 to 1.95 Å. Those two atoms are 1.78 Å apart.", "point_group": "Cs", "atoms_Å": {"Si#1": "0.000 0.000 0.000", "C#2": "0.000 1.692 -0.554", "N#3": "1.469 -0.889 -0.564", "N#4": "-1.467 -0.893 -0.564", "N#5": "0.000 -0.048 1.809", "Al#6": "1.567 2.674 0.000", "Al#7": "-1.567 2.676 0.000", "Al#8": "0.002 1.776 -2.500"}, "largest_force_left_eV/Å": 0.005}, "electrons_in_r²SCAN": {"net_spin_μB": 0, "least_gap_within_one_spin_at_the_k_point_eV": 5.13, "energies_of_other_net_spins_above_it_unrelaxed_eV": {"2 μB": 5.3}}, "top_of_the_host's_phonon_bands_in_r²SCAN": "898 cm⁻¹, from the force constants of a perfect cell of 160 sites. Those lack the long-range field of the longest longitudinal optical waves, which may lie higher, or in a gap. Without that field a gap among the optical bands can also close, and a mode in it then isn't listed.", "local_modes": [{"r²SCAN_wavenumber_cm⁻¹": 953, "degeneracy": 1, "lies": "6% above the host's phonon bands", "motion": "It's shared by Si#1 and C#2.", "shares_of_its_kinetic_energy": {"C#2": 0.7, "Si#1": 0.16}, "moves_for_a_longest_of_1": {"Si#1": "0.00 -0.30 0.09", "C#2": "0.00 0.96 -0.27", "Al#6": "-0.03 -0.06 0.00", "Al#7": "0.03 -0.06 0.00", "Al#8": "0.00 -0.04 0.03"}, "changes_of_bonds_with_those_moves": {"Si#1–C#2": 1.31, "C#2–Al#6": -0.46, "C#2–Al#7": -0.47, "C#2–Al#8": -0.35}, "direction_of_C#2's_move": "74° from the c axis", "isotopes_in_r²SCAN": [{"change": "¹³C in place of ¹²C at C#2", "wavenumber_cm⁻¹": 927, "shift_cm⁻¹": -25.4}, {"change": "³⁰Si in place of ²⁸Si at Si#1", "wavenumber_cm⁻¹": 948, "shift_cm⁻¹": -5.0}], "by_method_cm⁻¹": {"r²SCAN": 953, "HSE06": 955, "PBEsol": 938, "RPBE": 945}, "methods'_range_as_%_of_their_mean": 1.8}], "light_atoms_in_r²SCAN": [{"atom": "C#2", "neighbours_Å": {"Si#1": 1.78, "Al#6": 1.931, "Al#7": 1.931, "Al#8": 1.948}, "principal_axes": [{"axis": "0.00 -0.96 0.27", "force_constant_eV/Å²": 32.3, "own_wavenumber_cm⁻¹": 855, "quartiles_cm⁻¹": [800, 950, 950]}, {"axis": "-1.00 0.00 0.00", "force_constant_eV/Å²": 23.5, "own_wavenumber_cm⁻¹": 730, "quartiles_cm⁻¹": [710, 780, 850]}, {"axis": "0.00 0.27 0.96", "force_constant_eV/Å²": 21.9, "own_wavenumber_cm⁻¹": 704, "quartiles_cm⁻¹": [670, 750, 770]}]}, {"atom": "Si#1", "neighbours_Å": {"C#2": 1.78, "N#3": 1.807, "N#4": 1.808, "N#5": 1.809}, "principal_axes": [{"axis": "0.00 -0.96 0.27", "force_constant_eV/Å²": 35.5, "own_wavenumber_cm⁻¹": 588, "quartiles_cm⁻¹": [360, 470, 740]}, {"axis": "-1.00 0.00 0.00", "force_constant_eV/Å²": 27.0, "own_wavenumber_cm⁻¹": 512, "quartiles_cm⁻¹": [340, 440, 570]}, {"axis": "0.00 0.27 0.96", "force_constant_eV/Å²": 26.3, "own_wavenumber_cm⁻¹": 505, "quartiles_cm⁻¹": [300, 440, 640]}]}], "bonds_by_method_Å": {"Si#1–C#2": {"r²SCAN": 1.78, "HSE06": 1.781, "PBEsol": 1.784, "RPBE": 1.783}}, "host_crystal": {"primitive_cell_Å": ["3.1071 0.0000 0.0000", "-1.5536 2.6908 0.0000", "0.0000 0.0000 4.9789"], "supercell_matrices": {"72 sites": [[-3, -1, -1], [3, 1, -1], [0, -3, 1]]}}, "run_times": ["r²SCAN relaxation, force constants and local modes, in VASP, in the small cell (72 atoms): 1,434 s on 16 vCPUs (Intel Xeon).", "HSE06 relaxation and displacements, in VASP, in the small cell (72 atoms): 368 s on 16 vCPUs (Intel Xeon).", "PBEsol relaxation and displacements, in VASP, in the small cell (72 atoms): 136 s on 16 vCPUs (AMD EPYC).", "RPBE relaxation and displacements, in VASP, in the small cell (72 atoms): 140 s on 16 vCPUs (Intel Xeon).", "r²SCAN single point at another spin, in VASP, in the small cell (72 atoms): 106 s on 16 vCPUs (AMD EPYC)."]}